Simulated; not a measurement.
{"series": "Adsorption of the compounds MCl5 on TiN(111), with a full layer of O in the places of the next N", "what_changes": "the central atom M", "about": "These values are gathered from the members' own records, and the series may have further members that aren't given here. A pair of members is compared in the methods that have both. The methods disagree on it if two put it in opposite orders, each by more than any stated margin, and it's otherwise too close to tell if one is within that margin. Signs are counted likewise. A percentage is null where the mean size is within the margin. Agreement between methods doesn't show that they're right.", "quantities": [{"quantity": "adsorption energy, in eV", "methods_and_checks": ["Plane-wave PAW DFT, with one adsorbate in a periodic slab's cell. A learned potential proposed the poses, r²SCAN+rVV10 relaxed the best, and the other functionals took its lowest structure, which they relaxed again on metals and left as it was elsewhere, so another form may be lower in them. Each value is for the lowest structure found in which the adsorbate stays whole, counted from the clean slab and the free adsorbate, and is negative for binding. A member that reacted in every start, or in effect in its lowest structure, is missing. Reactions weren't searched for and no barrier was calculated, so a member with no remark on a lower product may be only metastable too. Members can also differ in their cell, as each one's coverage shows, and unlike surfaces in their slab's thickness and in how fully they're ended."], "members": [{"member": "MoCl5", "note": "1.1 per nm²; Cl bonded to the surface's Ti at 2.36 Å, with 3 Ti–N bonds of the slab opened; its class is unchecked against measurements", "r²SCAN+rVV10": -1.86, "rev-vdW-DF2": -1.29}, {"member": "TaCl5", "note": "1.1 per nm²; no bond to the surface; its class is unchecked against measurements", "r²SCAN+rVV10": -0.52, "rev-vdW-DF2": -0.41, "vdW-DF2": -0.48}, {"member": "WCl5", "note": "1.1 per nm²; Cl bonded to the surface's Ti at 2.37 Å, with 3 Ti–N bonds of the slab opened; its class is unchecked against measurements", "r²SCAN+rVV10": -1.22, "rev-vdW-DF2": -0.79, "vdW-DF2": -1.67}], "agreement": {"margin": 0.05, "all methods": {"on_each_member's_sign": {"agree": 3, "disagree": 0}, "on_each_pair's_order": {"agree": 3, "disagree": 0}}, "rev-vdW-DF2 against r²SCAN+rVV10": {"on_each_member's_sign": {"agree": 3, "disagree": 0}, "on_each_pair's_order": {"agree": 3, "disagree": 0}, "mean_difference": 0.37, "mean_absolute_difference_as_percent_of_the_mean_size": 30.8, "mean_absolute_difference_in_changes_between_members_as_percent_of_their_mean_size": 34.3}, "vdW-DF2 against r²SCAN+rVV10": {"on_each_member's_sign": {"agree": 2, "disagree": 0}, "on_each_pair's_order": {"agree": 1, "disagree": 0}, "mean_difference": -0.205, "mean_absolute_difference_as_percent_of_the_mean_size": 28.2, "mean_absolute_difference_in_changes_between_members_as_percent_of_their_mean_size": 70.0}}}]}